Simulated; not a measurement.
{"property": "nucleation of a metal on a surface: a small cluster, flat against heaped", "metal": "Sn", "atoms": 6, "substrate": "W(110)", "series": ["Sn clusters on W(110), by the number of atoms", "Clusters of 6 atoms on W(110), by the metal", "Clusters of 6 Sn atoms, by the substrate"], "slab": "The slab was cut from the bulk crystal, and its lowest 48 atoms are held. Its cell has 96 atoms.", "method": "Plane-wave PAW DFT, with a dipole correction, a 3×3 k-mesh and 0.15 eV of Gaussian smearing, from which the energies are extrapolated to none. r²SCAN+rVV10 (cutoff 450 eV) chose the structures. RPBE (420 eV) and PBEsol (420 eV) relaxed those again wherever they give a value, with no wider search. Each of these has its own lattice constant. In the DFT code each final energy had a search for lower electronic states with collinear spins, which doesn't try every magnetic order. There is no spin–orbit, zero-point or thermal term, and no vibrations were calculated. The free atom is in each method's lowest state, which needn't be the real atom's.", "search": "The learned potentials PET-MAD-S v1.6.0 and PET-OMat-S v1.0.0 (with D3) relaxed 200 random, grown and altered starts, and any that split or came within 4.3 Å of its periodic image was dropped. r²SCAN+rVV10 at 450 eV on a 2×2 k-mesh shifted off Γ began to relax 17 of their low structures, and went on with 7, of which 2 had the full settings. A potential also chose some of the relaxations' steps, but every structure here ends on DFT's own forces (at most 0.06 eV/Å, or 0.08 in the other relaxed methods).", "definitions": "A cluster is heaped if an atom sits on top of others, or stands over 1.2 Å above one and clearly further from the slab, so an upright one counts. Any other is called flat, and can be tilted, puckered or even three-dimensional. Either may be a saddle. One under which a bond of the slab has parted counts apart, as reacted. Reactions, alloying and defects weren't searched for. But for their difference, the energies are of the lower of flat and heaped, and a positive binding is a gain.", "known_errors": "This method missed our own marks against measurements. In r²SCAN+rVV10, dimers' binding on metals had a median error of 47% (0.09 eV; always guessing the measured median gives 34%), too strong in 6 of 14, with the right sign in 10 of 11 changes over 0.1 eV. Lone atoms' binding, nearly all on metals, had a median error of 26% (0.53 eV; always guessing the measured median gives 15%), too strong in 21 of 26, with the right sign in 48 of 62 changes over 0.1 eV. Whether the flat cluster of six is the lower gave the observed wetting in 50 of 59 pairs, and wrongly said 'wets' in 9 and 'does not wet' in 0, while guessing that metals alone are wetted gets 50. No nitride, silica or passivated face was among these. A search of twice the effort from another seed, on 25 random pairs of this sort, ended over 0.1 eV lower for 8 of 129 structures and as much higher for 1 (by at most 1.2 eV, or 11% of that one's binding against free atoms). It found 6 forms that the first hadn't, and missed 3. With a denser mesh (and a metal one layer thicker) or a wider sheet, the binding per atom of 12 clusters of four against free atoms moved by at most 0.09 eV (2%). Heaped less flat moved by at most 0.11 eV (10% of its mean size), but for one case whose new search missed the lowest heap, by 2.0 eV.", "doubts": ["Some of these results are doubtful; see the notes after them."], "energies_eV": {"heaped less flat, for the whole cluster (positive if flat is lower)": {"r²SCAN+rVV10": 1.41, "RPBE": 1.19, "PBEsol": 1.34}, "binding per atom, against lone adatoms": {"r²SCAN+rVV10": 0.12, "RPBE": 0.09, "PBEsol": 0.15}, "binding of the last atom, against a lone adatom": {"r²SCAN+rVV10": 0.08, "RPBE": 0.02, "PBEsol": 0.09}, "binding per atom, against free atoms": {"r²SCAN+rVV10": 4.81, "RPBE": 3.98, "PBEsol": 4.87}, "binding against two clusters, of 4 and 2 atoms": {"r²SCAN+rVV10": -0.15, "RPBE": -0.18, "PBEsol": -0.07}, "binding against two clusters, of 3 and 3 atoms": {"r²SCAN+rVV10": -0.12, "RPBE": -0.16, "PBEsol": -0.05}}, "agreement_on_the_sign": {"heaped less flat, for the whole cluster (positive if flat is lower)": "all 3 methods agree", "binding per atom, against lone adatoms": "all 3 methods agree"}, "structures_in_r²SCAN+rVV10": {"surface_cell_ang": [[10.95, -7.74], [7.3, 10.33]], "flat": {"shape": "planar", "raised_atoms": 0, "distances_between_neighbours_ang": [3.03, 3.03, 3.03, 3.03, 3.08, 3.08], "each_atom's_nearest_in_the_slab_ang": ["W 2.84, W 2.87, W 3.11", "W 2.77, W 2.95", "W 2.84, W 2.87, W 3.11", "W 2.84, W 2.87, W 3.11", "W 2.84, W 2.87, W 3.11", "W 2.77, W 2.95"], "heights_over_the_clean_slab's_highest_atom_but_H_ang": [2.36, 2.37, 2.36, 2.36, 2.36, 2.38], "largest_move_of_a_slab_atom_but_H_ang": 0.08, "bader_charge_e": -0.08, "atoms'_Hirshfeld_moments_muB": [0.0, 0.0, 0.0, 0.0, 0.0, 0.0], "moment_of_the_cell_muB": 0.0, "work_function_eV": 4.81, "binding_within_the_cluster_lifted_off_and_frozen_eV": 10.41, "binding_of_that_frozen_cluster_to_the_slab_eV": 18.45, "distance_to_its_periodic_image_ang": 5.9, "atoms_from_its_middle_ang": ["Sn 2.85 -0.13 0.00", "Sn 1.96 2.77 0.01", "Sn -1.07 2.65 0.00", "Sn 1.07 -2.65 0.00", "Sn -2.85 0.13 -0.01", "Sn -1.96 -2.77 0.01"], "nearest_slab_atoms_ang": ["W 2.78 3.93 -2.36", "W -2.78 -3.93 -2.36", "W -1.80 1.28 -2.39", "W 1.80 -1.27 -2.39", "W -3.68 -1.34 -2.33", "W -0.04 -3.92 -2.33", "W 3.68 1.34 -2.33", "W 0.04 3.92 -2.33", "W 0.89 1.26 -2.30", "W -0.89 -1.26 -2.30", "W 2.73 -3.88 -2.32", "W -2.73 3.89 -2.32", "W 4.57 -1.28 -2.32", "W -4.57 1.28 -2.32"]}, "heaped": {"shape": "three-dimensional", "raised_atoms": 1, "distances_between_neighbours_ang": [2.93, 2.93, 2.96, 3.01, 3.09, 3.15, 3.27, 3.3, 3.49], "each_atom's_nearest_in_the_slab_ang": ["W 2.67, W 3.03", "W 2.79, W 2.92, W 3.06", "W 2.75, W 2.91, W 3.02", "W 4.38", "W 2.84, W 2.85, W 3.05", "W 2.67"], "heights_over_the_clean_slab's_highest_atom_but_H_ang": [2.36, 2.38, 2.31, 4.45, 2.36, 2.37], "largest_move_of_a_slab_atom_but_H_ang": 0.11, "bader_charge_e": -0.14, "atoms'_Hirshfeld_moments_muB": [0.0, 0.0, 0.0, 0.0, 0.0, 0.0], "moment_of_the_cell_muB": 0.0, "work_function_eV": 4.5, "binding_within_the_cluster_lifted_off_and_frozen_eV": 12.61, "binding_of_that_frozen_cluster_to_the_slab_eV": 14.85, "distance_to_its_periodic_image_ang": 6.4, "atoms_from_its_middle_ang": ["Sn 0.31 1.90 -0.34", "Sn 1.14 -1.30 -0.32", "Sn 4.09 -1.03 -0.40", "Sn -0.58 0.05 1.74", "Sn -2.84 1.69 -0.34", "Sn -2.12 -1.32 -0.34"], "nearest_slab_atoms_ang": ["W -2.66 -2.40 -2.72", "W 1.08 2.88 -2.71", "W 4.72 0.32 -2.70", "W 0.07 -2.39 -2.65", "W -1.66 2.87 -2.64", "W -3.56 0.19 -2.65", "W 2.82 -2.39 -2.63", "W 1.99 0.30 -2.62", "W 5.59 -2.35 -2.66", "W -0.79 0.24 -2.62", "W -4.45 2.83 -2.66"]}}, "lone_adatom": {"binding_against_the_free_atom_eV": {"r²SCAN+rVV10": 4.69, "RPBE": 3.89, "PBEsol": 4.73}, "in_r²SCAN+rVV10": {"each_atom's_nearest_in_the_slab_ang": ["W 2.75, W 2.75, W 3.10, W 3.10"], "heights_over_the_clean_slab's_highest_atom_but_H_ang": [2.2], "largest_move_of_a_slab_atom_but_H_ang": 0.08, "bader_charge_e": -0.05, "atoms'_Hirshfeld_moments_muB": [0.0], "moment_of_the_cell_muB": 0.0, "work_function_eV": 4.93}}, "free_atom's_unpaired_electrons": {"r²SCAN+rVV10": 2.0, "RPBE": 2.0, "PBEsol": 2.0}, "clean_slab_in_r²SCAN+rVV10": {"work_function_eV": 4.98}, "other_runs": "Those of the lone adatom, the clean slab and the other references are in this pair's record of two atoms, and each smaller cluster's in its own.", "notes_on_the_results": {"doubts": ["With 6 Sn a learned potential gave a lower structure that came too near its periodic image, such as an endless chain, so a larger cell may hold a lower and longer shape.", "The program questioned the state or energy of the free atom in PBEsol (fractionally_occupied_shell)."]}, "run_times": ["search for a cluster's structures on the learned potential PET-MAD-S v1.6.0 (102 atoms): 489 s on 8 vCPUs (AMD EPYC).", "search for a cluster's structures on the learned potential PET-OMat-S v1.0.0 (102 atoms): 365 s on 8 vCPUs (AMD EPYC).", "r²SCAN+rVV10 points of a first look at a cluster (first steps chosen on PET-MAD-S v1.6.0, corrected to them), in the DFT code, 11 runs (102 atoms): 158 to 573 s each on 8 vCPUs (AMD EPYC, AMD EPYC 9755, Intel Xeon).", "r²SCAN+rVV10 points of a first look at a cluster (first steps chosen on PET-OMat-S v1.0.0, corrected to them), in the DFT code, 6 runs (102 atoms): 159 to 393 s each on 8 vCPUs (AMD EPYC, AMD EPYC 9755, Intel Xeon).", "r²SCAN+rVV10 points that relax a cluster (first steps chosen on PET-OMat-S v1.0.0, corrected to them), in the DFT code (102 atoms): 354 s on 8 vCPUs (Intel Xeon).", "r²SCAN+rVV10 points that relax a cluster (first steps chosen on PET-MAD-S v1.6.0, corrected to them), in the DFT code (102 atoms): 406 s on 8 vCPUs (AMD EPYC 9755).", "r²SCAN+rVV10 points that relax a cluster, with the search for lower states (first steps chosen on PET-MAD-S v1.6.0, corrected to them), in the DFT code, 2 runs (102 atoms): 1,096 to 1,404 s each on 32 vCPUs (AMD EPYC 9755).", "RPBE points that relax a cluster, with the search for lower states (first steps chosen on PET-MAD-S v1.6.0, corrected to them), in the DFT code, 2 runs (102 atoms): 274 to 594 s each on 32 vCPUs (AMD EPYC 9755, Intel Xeon).", "PBEsol points that relax a cluster, with the search for lower states (first steps chosen on PET-MAD-S v1.6.0, corrected to them), in the DFT code, 2 runs (102 atoms): 193 to 292 s each on 32 vCPUs (AMD EPYC 9755, Intel Xeon).", "r²SCAN+rVV10 single points of a cluster lifted off its slab, with the search for lower states, in the DFT code, 2 runs (6 atoms): 189 to 926 s each on 8 vCPUs (AMD EPYC 9755)."]}